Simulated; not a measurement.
{"material": "Fm-3m CrN(100) on P-4m2 AlInAs₂(001) [zincblende (100)]", "family": "junctions of semiconductors and insulators", "design": {"substrate": "AlInAs2", "film": "CrN", "fit": 1}, "method": "One abrupt interface between two stoichiometric slabs in vacuum, at 0 K, with the film strained to the substrate. Indices are on the axes of each space group's standard setting. Each crystal was relaxed beforehand in r²SCAN+rVV10 in VASP. The learned potential PET-MAD ranked its faces and endings, and with D3 chose the arrangement, and but for magnetic metals and some other magnets set the film's thinning and inner displacements and each slab's far face, which DFT holds as they are. r²SCAN+rVV10 in our DFT code (PAW, 480 eV, dipole correction) relaxed up to 6 Å on each side of the interface, and the same atoms of each slab alone, for up to three pairs of endings. The values are those of the pair with the highest work of separation less the cost of its two cuts, which is the potential's less what the bare slabs gain in DFT. A further search with PET-MAD and D3 then tried AlInAs₂(001) with endings that keep alternate atoms of a plane, as on a chessboard. Its best pair of endings was relaxed in the same way, with its next if that was within 0.5 J/m², unless the potential put them over 1.5 J/m² behind the first search's best. They're ranked against single points of the first search's leading pair on that build, whose relaxed bare film they use where they share it. In that ranking the cuts' costs are from the bare slabs' DFT energies, with the potential's allowance for one face of a slab having relaxed more than the other. Any lead of under 0.4 J/m² then counts as a tie. Band edges are those of the unstrained bulk crystals in HSE06, plus any spin–orbit shift, lined up by the atoms' potentials in each slab's middle, and followed to the interface along any field there. The spin–orbit shifts of AlInAs₂ are from r²SCAN in VASP.", "check_against_measurements": {"summary": "The valence offsets were compared with published measurements on 103 pairs, whatever face was measured, and the conduction offsets on 40, many of them derived from measured gaps. They were 0.91 and 0.93 eV off (root mean square). Half of the valence offsets were within 0.38 eV, but 19 missed by over 1 eV, and the worst by 3.9 eV. Sorted afterwards, those with a face that is said to be made neutral by a partly filled plane, or with a warning of a field, did no better than predicting no change, and those with a gap of over 6 eV were about 1.2 eV off. The work and the dipole are unchecked. About a fifth of the library was added after this comparison: most of its magnets, ordered alloys and semimetals, every crystal of over 24 atoms, and those with Pr, Nd or a noble gas.", "properties": {"valence offset": {"bar": "missed, with a mean error in a change of 0.92 eV, against a bar of 0.35 and 1.76 for predicting no change", "least_change_taken_as_resolved": "0.95 eV"}, "conduction offset": {"bar": "missed, with a mean error in a change of 0.70 eV, against a bar of 0.35 and 1.42 for predicting no change", "least_change_taken_as_resolved": "0.95 eV"}}}, "known_limit": "Our DFT code often warns that a k-mesh, which is shifted off Γ, lacks the crystal's symmetry. For 107 bulk crystals with that warning, the HSE06 gaps were within 0.1 eV of VASP's. Its effect on the slabs is untested.", "warnings": ["Real CrN has another antiferromagnetic order than this one.", "HSE06 can miss a magnet's gap by over 1 eV. It makes those of iron(III)'s and chromium(III)'s oxides too wide, and those of manganese(II)'s compounds too narrow.", "Under this face, AlInAs₂'s ordered cell has planes with unlike shares of In and Al, where a random alloy's are alike. So its bare levels and the values belong to this ordering and ending, and needn't be the alloy's.", "AlInAs₂ is a small ordered cell, which stands for a crystal whose mixed atoms are usually disordered. Its gap and band edges may differ from a random one's by a few tenths of an eV.", "Nothing tests how far the two crystals would react in time, or whether this interface could be grown. Other faces, endings or oxygen contents can give very different values."], "caution": "Some of these results are doubtful; see the notes after them.", "substrate": {"formula": "AlInAs2", "space_group": "P-4m2", "lattice_lengths_A": [4.14, 4.14, 5.898], "face": "(001)", "cells_in_the_ending": 2, "outer_planes_before_relaxing": "Al, As₂ at 1.3 Å, In₂ at 2.9 Å", "on_the_relaxed_bare_face": "each element's outermost atom lies at a depth of 0.0 Å for As, 0.0 Å for Al and 1.7 Å for In", "hse06_gap_eV": 1.4, "r2scan_rvv10_gap_without_spin_orbit_coupling_eV": 1.22, "spin_orbit_coupling_included": true, "bare_ionisation_energy_eV": 5.15, "bare_electron_affinity_eV": 3.76}, "film": {"formula": "CrN", "space_group": "Fm-3m", "lattice_lengths_A": [4.15, 4.15, 4.15], "face": "(100)", "cells_in_the_ending": 1, "outer_planes_before_relaxing": "Cr₂N₂, Cr₂N₂ at 2.1 Å", "on_the_relaxed_bare_face": "each element's outermost atom lies at a depth of 0.0 Å for N and 0.1 Å for Cr", "space_group_note": "The group is that without the spins. The cell was relaxed in a magnetic order of lower symmetry.", "note": "The lattice lengths are the unstrained crystal's, and the bare levels the strained film's.", "hse06_gap_eV": 1.6, "r2scan_rvv10_gap_without_spin_orbit_coupling_eV": 0.32, "spin_orbit_coupling_included": false, "bare_ionisation_energy_eV": 4.91, "bare_electron_affinity_eV": 3.31}, "fit": "2 cells of CrN(100) on 2 of AlInAs₂(001), with [011] along [110], in 34.3 Å² and 120 atoms; the film is strained by +1.6% and −1.9% in the plane and +0.2% along its normal", "values": {"valence_offset_eV": -0.54, "conduction_offset_eV": -0.33, "work_of_separation_J_per_m2": 1.53, "shortest_distance_across_A": 1.87, "interface_dipole_eV": -0.78, "alignment": "staggered (type II), with the lower conduction edge in CrN and the higher valence edge in AlInAs₂"}, "standard_errors": {"work_of_separation_J_per_m2": 0.21, "valence_offset_eV": 0.09, "conduction_offset_eV": 0.09, "interface_dipole_eV": 0.21, "shortest_distance_across_A": 0.18}, "definitions": {"valence_offset_eV": "The film's valence edge less the substrate's.", "conduction_offset_eV": "The film's conduction edge less the substrate's.", "work_of_separation_J_per_m2": "The energy to part the interface into two relaxed slabs, with the film still strained.", "shortest_distance_across_A": "The shortest distance between an atom of the substrate and one of the film.", "interface_dipole_eV": "How far joining raises the film's levels against the substrate's, from where a common vacuum level puts them.", "standard_errors": "Rough allowances for tied endings, a field in a slab, charge in r²SCAN's bands or a semimetal's gap on the k-mesh. They aren't statistical, and leave out the method's own error."}, "search": ["the learned potential PET-MAD, with D3's dispersion, relaxed 32 placings in its first search and 30 more in its further one, and has a work of separation of 1.04 J/m² for the reported placing", "AlInAs₂(001) is made neutral by a partly filled outer plane, and ends, before relaxing and in 2 cells of its face, in Al, As₂ at 1.3 Å, In₂ at 2.9 Å", "CrN ends, before relaxing and in one cell of its face, in Cr₂N₂, Cr₂N₂ at 2.1 Å", "AlInAs₂'s indices are on its ordered cell's axes, and its (001) is the (100) face of its parent zincblende", "the potential has no spin, and was given Al in place of Cr", "in the search, magnetic CrN kept its bulk's structure throughout"], "other_endings": ["in the same functional, on the earlier build, with AlInAs₂ ending in In, As₂ at 1.6 Å, Al₂ at 2.9 Å, which ranks 0.27 J/m² behind: valence offset −0.35 eV, conduction offset −0.14 eV and work of separation 1.12 J/m², with a bare ionisation energy of 4.90 eV for AlInAs₂ and N–In nearest across (its joined cell's furthest atom, of In, moved 1.02 Å; less sure, for next to no gap in the joined cell and a rearranged bare slab)", "in the potential alone with AlInAs₂ ending in As, In₂ at 1.6 Å, from a further search, which ranks 0.57 J/m² behind there; it didn't go on to DFT", "in the potential alone with AlInAs₂ ending in As, Al₂ at 1.3 Å, As₂ at 2.7 Å, from a further search, which ranks 0.92 J/m² behind there; it didn't go on to DFT"], "bonding": "shortest distance across 1.87 Å (N–Al, the film's atom first); contacts within 1.17 times their covalent radii and 0.7 Å of both atoms' shortest: N–Al 2.9 per nm² at 1.87 Å, Cr–As 5.8 per nm² at 2.64–2.65 Å", "magnetism": ["bulk CrN is antiferromagnetic, with 2.8 µB on Cr, which came lowest from 3 collinear starts in VASP's r²SCAN before it was relaxed, by 23 meV for each magnetic atom; longer and non-collinear orders weren't tried, and the real crystal's may differ", "in our DFT code, by Hirshfeld's partition and not in VASP's spheres, its magnetic atoms nearest the interface have 2.6 µB on Cr, against 2.6 µB on Cr at the bare face; inside the slab they have 2.5 to 2.6 µB on Cr", "CrN's cells are counted as magnetic ones, and its slab's moments needn't cancel", "with spins started as in the bulk, the joined cell has 0.0 µB, and its parts 0.0"], "moments_of_the_structures_atoms_bohr_magnetons": [-0.0, -0.0, -0.0, -0.0, -0.0, -0.0, -0.0, -0.0, -0.0, -0.0, -0.0, -0.0, 0.0, -0.0, 0.0, -0.0, -0.0, -0.0, -0.0, -0.0, 0.0, -0.0, 0.0, 0.0, -0.0, 0.0, -0.0, -0.0, 0.0, -0.01, 0.01, 0.0, 2.65, 0.02, -2.65, -0.02, 2.54, 0.03, -2.54, -0.03, 2.55, -0.0, -2.55, 0.0, 2.55, -0.0, -2.55, 0.0, 2.55, 0.0, -2.55, -0.0, 2.55, -0.0, -2.55, -0.0, 2.55, 0.0, -2.55, -0.0, 2.55, 0.0, -2.54, -0.0, 2.55, 0.0, -2.54, 0.0, 2.5, -0.02, -2.51, 0.01, 2.61, -0.02, -2.57, 0.02, 2.65, 0.02, -2.65, -0.02, 2.54, 0.03, -2.54, -0.03, 2.55, -0.0, -2.55, 0.0, 2.55, -0.0, -2.55, 0.0, 2.55, 0.0, -2.55, -0.0, 2.55, 0.0, -2.55, 0.0, 2.55, -0.0, -2.55, -0.0, 2.55, 0.0, -2.55, -0.0, 2.55, 0.0, -2.54, 0.01, 2.51, -0.01, -2.54, 0.02, 2.57, -0.01, -2.6, 0.01], "structure": {"cell_A": [[4.14, 4.14, 0.0], [-4.14, 4.14, 0.0], [0.0, 0.0, 57.6]], "symbols": "Al As As In In As As Al Al As As In In As As Al Al As As In In As As Al Al As As In In As As Al Cr N Cr N Cr N Cr N Cr N Cr N Cr N Cr N Cr N Cr N Cr N Cr N Cr N Cr N Cr N Cr N Cr N Cr N Cr N Cr N Cr N Cr N Cr N Cr N Cr N Cr N Cr N Cr N Cr N Cr N Cr N Cr N Cr N Cr N Cr N Cr N Cr N Cr N Cr N Cr N Cr N Cr N Cr N Cr N", "substrate_atoms": 32, "positions_from_the_learned_potential_A": [[-2.07, 6.21, 6.57], [2.07, 4.37, 6.56], [-2.07, 3.9, 6.56], [4.14, 4.14, 8.23], [-0.0, 4.14, 8.24], [0.0, 6.21, 9.86], [-0.0, 2.07, 9.86], [2.07, 2.07, 11.19], [2.07, 6.21, 11.19], [2.07, 4.14, 12.54], [-2.07, 4.14, 12.54], [0.0, 0.0, 14.14], [0.0, 4.14, 14.14], [0.0, 6.21, 15.74], [0.0, 2.07, 15.74], [2.07, 2.07, 17.09], [2.07, 6.21, 17.09], [2.07, 4.14, 18.44], [-2.07, 4.14, 18.44], [0.0, 0.0, 20.04], [0.0, 4.14, 20.04], [0.0, 6.21, 21.64], [0.0, 2.07, 21.64], [2.07, 2.07, 22.99], [2.07, 6.21, 22.99], [2.07, 4.14, 24.32], [-2.07, 4.14, 24.32], [4.14, 4.14, 25.94], [-0.0, 4.14, 25.94], [-0.19, 6.21, 27.54], [0.18, 2.07, 27.55], [2.06, 6.21, 28.24], [-0.75, 2.81, 51.04], [1.32, 2.81, 51.04], [-2.82, 4.88, 51.04], [-0.75, 4.88, 51.04], [1.39, 2.74, 48.97], [-2.75, 4.81, 48.97], [-0.68, 4.81, 48.97], [-0.68, 2.74, 48.97], [-2.67, 4.73, 46.89], [-0.6, 4.73, 46.89], [-0.6, 2.66, 46.89], [1.47, 2.66, 46.89], [-0.53, 4.66, 44.81], [-0.53, 2.59, 44.81], [1.54, 2.59, 44.81], [-2.6, 4.66, 44.81], [-0.45, 2.51, 42.74], [1.62, 2.51, 42.74], [-2.52, 4.58, 42.74], [-0.45, 4.58, 42.74], [1.69, 2.44, 40.66], [-2.45, 4.51, 40.66], [-0.38, 4.51, 40.66], [-0.38, 2.44, 40.66], [-2.37, 4.43, 38.58], [-0.3, 4.43, 38.58], [-0.3, 2.36, 38.58], [1.77, 2.36, 38.58], [-0.23, 4.36, 36.51], [-0.23, 2.29, 36.51], [1.84, 2.29, 36.51], [-2.3, 4.36, 36.51], [-0.15, 2.21, 34.43], [1.92, 2.21, 34.43], [-2.22, 4.28, 34.43], [-0.15, 4.28, 34.43], [1.99, 2.14, 32.35], [-2.15, 4.21, 32.35], [-0.08, 4.21, 32.35], [-0.08, 2.14, 32.35], [-0.0, 6.2, 30.27], [-0.0, 4.13, 30.27], [2.07, 4.13, 30.27], [-2.07, 6.2, 30.27], [1.32, 4.88, 51.04], [3.39, 4.88, 51.04], [-0.75, 6.95, 51.04], [1.32, 6.95, 51.04], [3.46, 4.81, 48.97], [-0.68, 6.88, 48.97], [1.39, 6.88, 48.97], [1.39, 4.81, 48.97], [-0.6, 6.8, 46.89], [1.47, 6.8, 46.89], [1.47, 4.73, 46.89], [3.54, 4.73, 46.89], [1.54, 6.73, 44.81], [1.54, 4.66, 44.81], [3.61, 4.66, 44.81], [-0.53, 6.73, 44.81], [1.62, 4.58, 42.74], [3.69, 4.58, 42.74], [-0.45, 6.65, 42.74], [1.62, 6.65, 42.74], [3.76, 4.51, 40.66], [-0.38, 6.58, 40.66], [1.69, 6.58, 40.66], [1.69, 4.51, 40.66], [-0.3, 6.5, 38.58], [1.77, 6.5, 38.58], [1.77, 4.43, 38.58], [3.84, 4.43, 38.58], [1.84, 6.43, 36.51], [1.84, 4.36, 36.51], [3.91, 4.36, 36.51], [-0.23, 6.43, 36.51], [1.92, 4.28, 34.43], [3.99, 4.28, 34.43], [-0.15, 6.35, 34.43], [1.92, 6.35, 34.43], [4.06, 4.21, 32.35], [-0.08, 6.28, 32.35], [1.99, 6.28, 32.35], [1.99, 4.21, 32.35], [-2.07, 4.13, 30.27], [2.07, 6.2, 30.27], [-0.0, 2.06, 30.27], [-0.0, 8.27, 30.27]], "relaxed_positions_A": [[-2.07, 6.21, 6.57], [2.07, 4.37, 6.56], [-2.07, 3.9, 6.56], [4.14, 4.14, 8.23], [-0.0, 4.14, 8.24], [0.0, 6.21, 9.86], [-0.0, 2.07, 9.86], [2.07, 2.07, 11.19], [2.07, 6.21, 11.19], [2.07, 4.14, 12.54], [-2.07, 4.14, 12.54], [0.0, 0.0, 14.14], [0.0, 4.14, 14.14], [0.0, 6.21, 15.74], [0.0, 2.07, 15.74], [2.07, 2.07, 17.09], [2.07, 6.21, 17.09], [2.07, 4.14, 18.44], [-2.07, 4.14, 18.44], [0.0, 0.0, 20.04], [0.0, 4.14, 20.04], [0.0, 6.21, 21.64], [0.0, 2.07, 21.64], [2.07, 2.07, 22.99], [2.07, 6.21, 22.99], [2.07, 4.14, 24.34], [-2.07, 4.14, 24.34], [4.14, 4.15, 25.95], [-0.0, 4.15, 25.95], [-0.21, 6.22, 27.55], [0.19, 2.07, 27.55], [2.06, 6.23, 28.25], [-0.74, 2.8, 50.99], [1.33, 2.8, 50.99], [-2.81, 4.87, 50.99], [-0.74, 4.87, 50.99], [1.4, 2.73, 48.91], [-2.74, 4.8, 48.91], [-0.67, 4.8, 48.91], [-0.67, 2.73, 48.91], [-2.66, 4.72, 46.84], [-0.59, 4.72, 46.84], [-0.59, 2.65, 46.84], [1.48, 2.65, 46.84], [-0.52, 4.65, 44.76], [-0.52, 2.58, 44.76], [1.55, 2.58, 44.76], [-2.59, 4.65, 44.76], [-0.44, 2.5, 42.68], [1.63, 2.5, 42.68], [-2.51, 4.57, 42.68], [-0.44, 4.57, 42.68], [1.7, 2.43, 40.61], [-2.44, 4.5, 40.61], [-0.37, 4.5, 40.61], [-0.37, 2.43, 40.61], [-2.36, 4.42, 38.53], [-0.29, 4.42, 38.53], [-0.29, 2.35, 38.53], [1.78, 2.35, 38.53], [-0.22, 4.35, 36.45], [-0.22, 2.28, 36.45], [1.85, 2.28, 36.45], [-2.29, 4.35, 36.45], [-0.15, 2.21, 34.37], [1.92, 2.21, 34.41], [-2.21, 4.27, 34.4], [-0.15, 4.28, 34.4], [2.0, 2.12, 32.35], [-2.15, 4.2, 32.29], [-0.07, 4.2, 32.3], [-0.08, 2.13, 32.3], [-0.07, 6.22, 30.19], [-0.0, 4.14, 30.3], [2.09, 4.06, 30.33], [-2.07, 6.2, 30.35], [1.33, 4.87, 50.99], [3.4, 4.87, 50.99], [-0.74, 6.94, 50.99], [1.33, 6.94, 50.99], [3.47, 4.8, 48.91], [-0.67, 6.87, 48.91], [1.4, 6.87, 48.91], [1.4, 4.8, 48.91], [-0.59, 6.79, 46.84], [1.48, 6.79, 46.84], [1.48, 4.72, 46.84], [3.55, 4.72, 46.84], [1.55, 6.72, 44.76], [1.55, 4.65, 44.76], [3.62, 4.65, 44.76], [-0.52, 6.72, 44.76], [1.63, 4.57, 42.68], [3.7, 4.57, 42.68], [-0.44, 6.64, 42.68], [1.63, 6.64, 42.68], [3.77, 4.5, 40.61], [-0.37, 6.57, 40.61], [1.7, 6.57, 40.61], [1.7, 4.5, 40.61], [-0.29, 6.49, 38.53], [1.78, 6.49, 38.53], [1.78, 4.42, 38.53], [3.85, 4.42, 38.53], [1.85, 6.42, 36.45], [1.85, 4.35, 36.45], [3.92, 4.35, 36.45], [-0.22, 6.42, 36.45], [1.92, 4.28, 34.4], [3.99, 4.28, 34.4], [-0.15, 6.35, 34.37], [1.92, 6.35, 34.36], [4.07, 4.2, 32.31], [-0.07, 6.28, 32.3], [2.0, 6.27, 32.29], [1.99, 4.23, 32.29], [-2.08, 4.2, 30.32], [2.06, 6.2, 30.13], [0.06, 2.05, 30.2], [-0.0, 8.28, 30.29]], "largest_force_eV_per_A": 0.028}, "notes_on_the_results": {"warnings": ["AlInAs₂'s bare levels, and so the dipole, are those of its partly filled plane, and may be far from a real surface's. So may the line-up, where the crystals hardly bond.", "Alone, the slab of AlInAs₂ has rearranged, moving an atom of Al by 1.3 Å. Its bare levels are that slab's, and the work is measured against it.", "Another arrangement ties with the reported one, so its values could have come first.", "The comparison with measurements was made on an earlier build than this pair's runs, and wasn't repeated on theirs."]}, "run_times": ["structure search with the learned potential PET-MAD and D3 (120 atoms): 175 s on 16 vCPUs (AMD EPYC).", "r²SCAN+rVV10 potentials and edges of a bulk crystal in our DFT code, 2 runs (4 atoms): 4 to 5 s each on 16 vCPUs (AMD EPYC).", "HSE06 band edges of a bulk crystal in our DFT code, 2 runs (4 atoms): 7 to 26 s each on 16 vCPUs (AMD EPYC, Intel Xeon).", "r²SCAN+rVV10 relaxation of a slab in our DFT code, 3 runs (32 to 120 atoms): 35 to 1,765 s each on 16 vCPUs (AMD EPYC).", "r²SCAN+rVV10 single point of a slab in our DFT code, 3 runs (32 to 120 atoms): 14 to 192 s each on 16 vCPUs (AMD EPYC).", "structure search with the learned potential PET-MAD and D3 (120 atoms): 252 s on 16 vCPUs (AMD EPYC).", "r²SCAN+rVV10 single point of a slab, with spin, in our DFT code, 2 runs (120 atoms): 212 to 229 s each on 16 vCPUs (AMD EPYC).", "r²SCAN+rVV10 single point of a slab in our DFT code, 2 runs (32 atoms): 24 to 36 s each on 8 vCPUs (AMD EPYC, Intel Xeon).", "r²SCAN+rVV10 single point of a slab, with spin, in our DFT code (88 atoms): 141 s on 8 vCPUs (Intel Xeon).", "potentials and band edges of a bulk crystal in our DFT code, in r²SCAN+rVV10, 2 runs (4 atoms): 4 to 6 s each on 16 vCPUs (Intel Xeon).", "r²SCAN+rVV10 relaxation of a slab in our DFT code (120 atoms): 1,436 s on 32 vCPUs (Intel Xeon).", "r²SCAN+rVV10 relaxation of a slab in our DFT code (32 atoms): 51 s on 8 vCPUs (AMD EPYC).", "energies of bare slabs, with their faces cut and relaxed, in the learned potential PET-MAD with D3 (32 atoms): 22 s on 4 vCPUs (Intel Xeon).", "HSE06 band edges of AlInAs₂, at listed points and over the zone, in our DFT code (4 atoms): 10 s on 16 vCPUs (AMD EPYC).", "HSE06 band edges of CrN, at listed points and over the zone, in our DFT code (4 atoms): 9 s on 16 vCPUs (AMD EPYC)."]}